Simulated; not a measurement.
{"property": "local vibrational modes of a defect", "host": "wurtzite GaN", "formula": "GaN", "defect": "Ge on a site of Ga paired with Mg on a site of Ga", "symbol": "Ge_Ga–Mg_Ga", "charge": "0", "space_group_of_the_host": "P6_3mc", "series": ["Local modes of Mg on a site of Ga paired with another defect, in wurtzite GaN", "Local modes of Ge_Ga–Mg_Ga in wurtzite GaN, by charge", "Local modes of Ge_Ga–Mg_Ga(0) across hosts"], "method": "Every value is calculated by DFT, and not measured, in the plane-wave PAW program VASP 6.6.1, and is in the meta-GGA r²SCAN unless it's under another method's name. The cell has 72 sites, on the lattice of r²SCAN in our DFT code, with one mean-value k-point, a cutoff of 500 eV and the PAW files Ga_d_GW, Ge_d, Mg and N_GW_new. Each run began with a rough one in PBEsol. The form and spin that it starts from were the lowest at this charge in HSE06, in a search of many sites, shapes and spins in our DFT code, on an earlier build, in which this charge is stable for some Fermi levels. That leaves out states whose carrier spreads into the host's bands. Such a search misses a lower form in about 4% of cases. r²SCAN relaxed that start, and moved the light atom (Mg#1) by ±0.02 Å along three axes. The other force constants began as the perfect supercell's in r²SCAN, with guessed springs for new bonds. Those that a local mode needs were then calculated, by further moves along it, until at least 95% of it lay along calculated moves. That analysis is by our own code. To compare methods, the screened hybrid HSE06 and the GGAs PBEsol and RPBE were each set to relax the defect in that cell, and to move it there along the highest of those modes, up to three (only the highest of a degenerate set), allowing for a small change in their shape. All keep that one lattice. Each method's own would change its values. There is no dispersion term, spin–orbit coupling, temperature or zero-point expansion of the lattice.", "lab_check": "For modes of heavier atoms, r²SCAN passed a check against 45 measured lines in semiconductors, with none in an oxide. It found no mode for one. Its harmonic values of the rest were 2.0% off on average and 9% at worst, and its changes between defects in one host were 8% off, with the right sign in 269 of the 270 that were over 3%. HSE06 was about 2% off, and PBEsol and RPBE 3 to 4% too low. Over both H and heavier atoms, 45 isotope shifts were 4.6% off. Most of the measured lines were read in abstracts, reviews and tables, and no mode in a gap of the host's bands was among them.", "known_error": "In 95 defects in oxides, nitrides and other crystals with wide gaps, a cell of about twice this size changed local modes by 0.5% on average and 2.6% at most, but for one that relaxed otherwise. A 2×2×2 k-mesh changed those of about 120 defects by 0.2% on average and 3% at most. Harder PAW files at 950 eV changed 115 defects' modes by 0.5% on average and 7% at most. Moving every atom changed three defects' by at most 0.2%. A mode near a band's edge can count as local in one cell and not in another, and one can be missed if it's weakly localised, above all in a gap, or if it lies mostly on a displaced neighbour. Under 1,000 cm⁻¹ HSE06's values, which come from its forces, are now and then rough. ", "definitions": "A local mode here lies outside the perfect crystal's phonon bands (over 1% above their top, or in a gap and 2.5% clear of them), and has at least 30% of its kinetic energy on the light atoms and their neighbours. The defect's other atoms may have modes of their own, which are given apart, and only where they were calculated and lie over 2% above the bands. The point group is that of the atoms within about 3 Å of the defect, to 0.05 Å. Modes that it makes degenerate are given as one, at their mean, since the cell's shape and its k-points can split them, and can lower the point group too. Wavenumbers are harmonic unless they're called anharmonic, and are for each element's commonest isotope. Whether a mode shows in infrared absorption or Raman scattering isn't calculated. A light atom's force constants and own wavenumbers are with every other atom held, along its three principal axes, and aren't lines of a spectrum. Its quartiles are those of the wavenumbers among which its kinetic energy along that axis is shared once all atoms move. Inside the host's bands these are rough, since they rest mostly on the perfect crystal's force constants, and are no sharp lines. A small v is a vacancy.", "structure_in_r²SCAN": {"shape": "One Mg lies on a 4-fold site of Ga, with 4 N at 2.02 to 2.07 Å. One Ge lies on a 4-fold site of Ga, with 4 N at 1.84 to 1.89 Å. Those two atoms are 3.20 Å apart.", "point_group": "C1", "atoms_Å": {"Mg#1": "0.000 0.000 0.000", "N#2": "1.652 -0.965 -0.655", "N#3": "-0.015 1.915 -0.651", "N#4": "-0.010 -0.007 2.034", "N#5": "-1.677 -1.030 -0.631", "Ge#6": "-1.622 -2.756 0.004", "Ga#7": "-1.610 -0.935 -2.586", "Ga#8": "1.594 -0.930 -2.567", "Ga#9": "1.570 -0.914 2.613", "Ga#10": "-0.014 1.844 -2.564", "Ga#11": "-1.591 2.759 0.009", "Ga#12": "-0.011 1.818 2.606", "Ga#13": "3.176 -0.025 0.006"}, "largest_force_left_eV/Å": 0.008}, "electrons_in_r²SCAN": {"net_spin_μB": 0, "least_gap_within_one_spin_at_the_k_point_eV": 3.54, "energies_of_other_net_spins_above_it_unrelaxed_eV": {"2 μB": 3.51}}, "top_of_the_host's_phonon_bands_in_r²SCAN": "742 cm⁻¹, from the force constants of a perfect cell of 156 sites. Those lack the long-range field of the longest longitudinal optical waves, which may lie higher, or in a gap. Without that field a gap among the optical bands can also close, and a mode in it then isn't listed.", "local_modes": [{"r²SCAN_wavenumber_cm⁻¹": 757, "degeneracy": 1, "lies": "2% above the host's phonon bands, but so near them that the longest longitudinal optical waves, which the cell lacks, may reach it", "motion": "It's mostly a motion of other atoms, with under a tenth of its kinetic energy on Mg#1.", "shares_of_its_kinetic_energy": {"N#5": 0.62, "N#2": 0.04, "Ge#6": 0.03}, "moves_for_a_longest_of_1": {"Mg#1": "0.01 0.06 -0.01", "N#2": "-0.07 -0.22 0.10", "N#3": "0.15 0.04 0.07", "N#4": "0.00 -0.18 0.00", "N#5": "0.13 -0.92 0.36", "Ge#6": "-0.01 0.09 -0.04"}, "changes_of_bonds_with_those_moves": {"Mg#1–N#5": 0.28}, "isotopes_in_r²SCAN": [{"change": "¹⁵N in place of ¹⁴N at N#5", "no_value": "It then mixes with other modes, or no longer counts as local."}], "by_method_cm⁻¹": {"r²SCAN": 757, "HSE06": 765, "PBEsol": 733, "RPBE": 742}, "methods'_range_as_%_of_their_mean": 4.2}, {"r²SCAN_wavenumber_cm⁻¹": 378, "degeneracy": 1, "lies": "in the gap between the host's phonon bands, from 342 to 538 cm⁻¹", "shares_of_its_kinetic_energy": {"Mg#1": 0.41, "Ga#11": 0.08, "Ga#10": 0.07, "Ge#6": 0.06, "N#3": 0.05}, "moves_for_a_longest_of_1": {"Mg#1": "-0.06 -1.00 0.08", "N#2": "0.15 -0.10 -0.07", "N#3": "0.00 -0.43 0.15", "N#5": "-0.14 -0.03 -0.09", "Ge#6": "0.07 0.20 -0.02", "Ga#7": "0.00 -0.01 0.10", "Ga#8": "0.00 -0.01 0.10", "Ga#9": "-0.02 0.01 -0.06", "Ga#10": "0.00 0.04 -0.24", "Ga#11": "-0.18 0.19 0.05", "Ga#12": "0.00 0.01 0.09", "Ga#13": "-0.06 -0.07 -0.01"}, "changes_of_bonds_with_those_moves": {"Mg#1–N#2": -0.21, "Mg#1–N#3": 0.52, "Mg#1–N#5": -0.37}, "direction_of_Mg#1's_move": "85° from the c axis", "isotopes_in_r²SCAN": [{"change": "²⁶Mg in place of ²⁴Mg at Mg#1", "wavenumber_cm⁻¹": 372, "shift_cm⁻¹": -5.9}], "by_method_cm⁻¹": {"r²SCAN": 378, "HSE06": 379, "PBEsol": 366, "RPBE": 371}, "methods'_range_as_%_of_their_mean": 3.4}, {"r²SCAN_wavenumber_cm⁻¹": 370, "degeneracy": 1, "lies": "in the gap between the host's phonon bands, from 342 to 538 cm⁻¹", "shares_of_its_kinetic_energy": {"Mg#1": 0.41, "Ga#8": 0.09, "Ga#13": 0.08, "N#2": 0.04, "Ga#12": 0.03, "Ge#6": 0.02}, "moves_for_a_longest_of_1": {"Mg#1": "-0.84 0.06 0.54", "N#2": "-0.33 0.17 0.15", "N#3": "-0.02 -0.04 0.03", "N#4": "0.00 0.01 0.21", "N#5": "-0.17 -0.02 -0.06", "Ge#6": "0.01 0.13 0.00", "Ga#7": "-0.03 -0.04 0.08", "Ga#8": "0.07 -0.05 -0.26", "Ga#9": "-0.10 0.06 0.00", "Ga#10": "0.00 0.07 -0.05", "Ga#11": "0.03 -0.04 0.01", "Ga#12": "0.00 -0.14 -0.08", "Ga#13": "0.25 0.06 0.06"}, "changes_of_bonds_with_those_moves": {"Mg#1–N#2": 0.49, "Mg#1–N#4": -0.33, "Mg#1–N#5": -0.32}, "direction_of_Mg#1's_move": "57° from the c axis", "isotopes_in_r²SCAN": [{"change": "²⁶Mg in place of ²⁴Mg at Mg#1", "wavenumber_cm⁻¹": 364, "shift_cm⁻¹": -5.8}], "by_method_cm⁻¹": {"r²SCAN": 370, "HSE06": 370, "PBEsol": 358, "RPBE": 362}, "methods'_range_as_%_of_their_mean": 3.4}, {"r²SCAN_wavenumber_cm⁻¹": 365, "degeneracy": 1, "lies": "in the gap between the host's phonon bands, from 342 to 538 cm⁻¹", "shares_of_its_kinetic_energy": {"Mg#1": 0.38, "Ga#9": 0.09, "Ga#12": 0.08, "Ga#7": 0.07, "Ge#6": 0.04, "Ga#10": 0.03, "N#5": 0.02}, "moves_for_a_longest_of_1": {"Mg#1": "-0.61 -0.06 -0.79", "N#2": "-0.07 0.02 0.00", "N#3": "0.00 0.10 -0.05", "N#4": "-0.02 0.00 -0.28", "N#5": "-0.26 -0.06 -0.18", "Ge#6": "0.03 0.17 -0.04", "Ga#7": "0.11 0.07 0.21", "Ga#8": "-0.08 0.07 -0.02", "Ga#9": "0.20 -0.13 0.17", "Ga#10": "0.01 -0.12 0.10", "Ga#11": "0.05 -0.04 -0.02", "Ga#12": "0.00 0.24 0.12", "Ga#13": "0.12 0.02 -0.02"}, "changes_of_bonds_with_those_moves": {"Mg#1–N#2": 0.15, "Mg#1–N#4": 0.5, "Mg#1–N#5": -0.48}, "direction_of_Mg#1's_move": "38° from the c axis", "isotopes_in_r²SCAN": [{"change": "²⁶Mg in place of ²⁴Mg at Mg#1", "wavenumber_cm⁻¹": 360, "shift_cm⁻¹": -5.2}]}], "light_atoms_in_r²SCAN": [{"atom": "Mg#1", "neighbours_Å": {"N#2": 2.022, "N#3": 2.023, "N#4": 2.034, "N#5": 2.067}, "principal_axes": [{"axis": "0.36 -0.93 0.04", "force_constant_eV/Å²": 14.9, "own_wavenumber_cm⁻¹": 411, "quartiles_cm⁻¹": [290, 380, 380]}, {"axis": "-0.69 -0.24 0.69", "force_constant_eV/Å²": 13.8, "own_wavenumber_cm⁻¹": 396, "quartiles_cm⁻¹": [280, 370, 370]}, {"axis": "0.63 0.28 0.73", "force_constant_eV/Å²": 12.6, "own_wavenumber_cm⁻¹": 378, "quartiles_cm⁻¹": [280, 360, 360]}]}], "bonds_by_method_Å": {"mean from Mg#1 to N#2, N#3, N#4 and N#5": {"r²SCAN": 2.036, "HSE06": 2.043, "PBEsol": 2.044, "RPBE": 2.029}}, "host_crystal": {"primitive_cell_Å": ["3.1839 0.0000 0.0000", "-1.5920 2.7574 0.0000", "0.0000 0.0000 5.1846"], "supercell_matrices": {"72 sites": [[-2, 1, 1], [2, -1, 1], [3, 3, 1]]}}, "run_times": ["r²SCAN relaxation, force constants and local modes, in VASP, in the small cell (72 atoms): 3,820 s on 16 vCPUs (AMD EPYC).", "HSE06 relaxation and displacements, in VASP, in the small cell (72 atoms): 1,891 s on 32 vCPUs (AMD EPYC).", "PBEsol relaxation and displacements, in VASP, in the small cell (72 atoms): 517 s on 16 vCPUs (Intel Xeon).", "RPBE relaxation and displacements, in VASP, in the small cell (72 atoms): 644 s on 16 vCPUs (AMD EPYC).", "r²SCAN single point at another spin, in VASP, in the small cell (72 atoms): 199 s on 16 vCPUs (Intel Xeon)."]}